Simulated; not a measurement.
{"formula": "Ba2Al2S5", "space_group": "C2/c", "property": "effective masses", "method": {"name": "r²SCAN+rVV10 without spin–orbit coupling or phonons, as the bare bands' conductivity masses, averaged over each edge's carriers at 300 K", "program": "The DFT code and BoltzTraP2 26.3.1", "known_error": "In our tests against HSE06 with spin–orbit coupling, r²SCAN's mean masses were 8% off for the electrons of 12 semiconductors and 13% off for the holes of nine, which were mostly too light."}, "notes": ["A carrier's mass is the harmonic mean over directions.", "The distance to the next band is the least at one k-point, among the states within 0.1 eV of the edge.", "Coordinates of k are in the reciprocal axes of the conventional cell.", "The remaining notes are on the crystal's structure and ground state.", "The gap in r²SCAN+rVV10 is typically 20 to 30% too narrow, by our tests."], "values": {"electron_mass_mₑ": 0.79, "electron_masses_by_direction_mₑ": {"at 15° from the normal to the ab plane": 0.65, "at 15° from a": 0.87, "along b": 0.91}, "electron_density_of_states_mass_mₑ": 0.74, "effective_density_of_conduction_states_at_300_K_per_cm3": 1.6e+19, "conduction_bottom_at": "zone-boundary point k = (0, 1, 0)", "distance_to_the_next_conduction_band_eV": 0.08, "hole_mass_mₑ": 2.7, "hole_masses_by_direction_mₑ": {"at 7° from a": 2.0, "along b": 2.0, "at 7° from the normal to the ab plane": 7.4}, "hole_density_of_states_mass_mₑ": 4.3, "effective_density_of_valence_states_at_300_K_per_cm3": 2.3e+20, "valence_top_at": "near k = (0, 0, 0.41)", "distance_to_the_next_valence_band_eV": 0.0}, "structure": {"cell": {"a": 15.099, "b": 14.774, "c": 8.605, "beta": 106.38}, "sites": [["Ba", "8f", 0.1429, 0.0748, 0.1146], ["Ba", "8f", 0.1512, 0.3659, 0.3857], ["Al", "8f", 0.0725, 0.1988, 0.6222], ["Al", "8f", 0.1069, 0.3775, 0.9125], ["S", "4e", 0, 0.5307, 0.25], ["S", "4e", 0, 0.8989, 0.25], ["S", "8f", 0.0408, 0.2803, 0.0496], ["S", "8f", 0.1315, 0.1233, 0.4579], ["S", "8f", 0.1811, 0.2916, 0.768], ["S", "8f", 0.2135, 0.4559, 0.0902]], "relaxed_in": "r²SCAN+rVV10", "starting_structure": "a guess, made by putting other elements into another crystal's structure, and relaxing or resizing it with learned potentials"}, "ground_state": {"method": "r²SCAN+rVV10", "program": "dft", "energy_above_hull_meV_per_atom": 0, "magnetic_order": "none"}, "run_times": {"this_property": ["r²SCAN+rVV10 single point with band energies, 7 runs (36 atoms, 12 k-points): from 11 s (bands at 1 k-point) to 1.8 min (bands at 320 k-points) on 16 vCPUs (AMD EPYC), summing to 6.5 min.", "BoltzTraP2, band interpolation and Boltzmann transport (36 atoms, 13 bands, 433 irreducible k-points): 9 s on 4 vCPUs (AMD EPYC).", "Together these used 1.7 vCPU-hours."]}}